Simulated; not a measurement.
{"subject": "The ideal tensile strength of the Σ5 (310)[001] symmetric tilt boundary of Cu (fcc), with Ag in place of Cu", "series": ["Tensile strength of the Σ5 (310)[001] symmetric tilt boundary of Cu (fcc) with guests, at 4.9 atoms per nm²", "Tensile strength of grain boundaries of Cu (fcc) with Ag"], "method": "Plane-wave PAW DFT in VASP 6.6.1 (our patched build, which its runs name), at 0 K, without vibrations or spin–orbit coupling. A periodic bicrystal is stretched along its boundaries' normal, with its width held at the bulk's and no shear strain, and its atoms are relaxed at each step. The strength is the highest normal stress on that path. r²SCAN, PBEsol and RPBE each have a path of their own, on their own lattice and with their own random shaking. The cell is too small for a crack or a dislocation to start locally, so this is an ideal strength, far above a real one. The cell has 40 sites, is 3.6 Å across at its narrowest, and has two equivalent boundaries about 12 Å apart. Their starting form was proposed by a search on potentials, relaxed by DFT in our DFT code, and scaled to VASP's lattice. Strains count from that clean cell's height. Each boundary has one Ag atom for every 0.20 nm², started at the site that was lowest for it in a wider cell, though another may be lower at this coverage. Whether so much would gather there isn't tested. A large guest's path starts compressed, and that of a small one on a site may start stretched. The clean boundary is pulled in the same cell, which may be wider than its smallest repeat, and so weaker. The steps are of 3% strain, until the stress has fallen by a fifth, or for three steps after its highest. A bicrystal goes on past such a fall while it has slid more than it has opened, and for up to six steps after its highest while its stress is rising again. Two more, of 1.5% and 0.75%, then start from the highest point so far, and from any earlier peak that it fell a fifth from. Each step's start is shaken by 0.02 Å, and relaxed without symmetry, by an optimiser of ours, to 0.008 eV/Å, or until its stress is 30% under the highest. So a stress that is marked as not fully relaxed shows only where we stopped, and might have fallen to nothing. No test for saddles follows, and the highest point usually lies slightly past an instability. The datasets are Ag and Cu, the cutoff is 450 eV, and the Gaussian smearing is 0.15 eV. The bicrystal's mesh is 8×5×1. Stresses are corrected for the basis's own (Pulay) stress, which was found from the bulk's energies, and is +0.9 GPa in r²SCAN. The k-points that are listed for the lattice's runs are counted before the crystal's symmetry reduced them. The paths have no spin.", "known_errors": "In our tests, other shaking and a finer k-mesh changed 15 strengths of six boundaries by a median 2%, but one by over 10% (Cu with Bi), and moved Cu's stresses before the peak by up to 9% of its strength, and Al's by about 5%. Merely rerunning an Ir boundary that rearranges changed its strength by up to 12%. Doubling the cell's narrow side lowered the strength of Mo's Σ5 (310) by 11%, and made the Σ3 (111) of Mo and W give way sooner too, but didn't change that of NiAl's Σ5 (310). A second code, our DFT code, with the unstretched cell's height and shear relaxed, gave seven r²SCAN strengths from 5% lower to 0.5% higher. ", "lab_check": "This sort passed its lab check, of the sign of a guest's effect in metals, but with no margin. By the median of two or three boundaries, r²SCAN had the right sign for 36 of 37 pairs of guest and metal that mechanical tests find embrittled, and for 4 of 6 that they find strengthened. Three of those six changes are within 2% of zero, and it wrongly has Th weaken Ir by about 30%. Two more pairs had too few values. Most of the measurements are loose, and the strengths' sizes are unchecked.", "the_clean_boundary": {"strain_percent_and_stress_GPa": {"r²SCAN": [[0.0, 1.0], [3.0, 5.9], [6.0, 10.0], [9.0, 12.5], [12.0, 15.1], [15.0, 17.3], [15.75, 17.5], [16.5, 10.7, "not fully relaxed"], [18.0, 11.9, "not fully relaxed"], [21.0, 11.5, "not fully relaxed"], [24.0, 10.8, "not fully relaxed"]], "PBEsol": [[0.0, 0.9], [3.0, 6.2], [6.0, 10.4], [9.0, 13.7], [12.0, 16.0], [15.0, 18.0], [16.5, 18.6], [17.25, 11.4, "not fully relaxed"], [18.0, 12.5, "not fully relaxed"]], "RPBE": [[0.0, 0.6], [3.0, 4.5], [6.0, 7.5], [9.0, 9.6], [12.0, 11.4], [15.0, 12.7], [15.75, 12.6], [16.5, 8.4, "not fully relaxed"], [18.0, 8.3, "not fully relaxed"]]}, "strength_GPa": {"r²SCAN": 17.5, "PBEsol": 18.6, "RPBE": 12.7}, "r²SCAN_at_the_highest_stress": {"mean_sideways_stress_GPa": 12.2, "shear_stress_on_the_plane_GPa": 0.0}, "r²SCAN_structures": {"most_stretched_bond": {"atoms": "Cu–Cu", "length_A": {"at_0_percent": 2.89, "at_the_highest_stress": 4.15}, "its_nearer_atom_from_a_boundary_A": 0.0}, "roomiest_hole": {"at_0_percent": {"radius_to_the_nearest_nucleus_A": 2.0, "that_atom's_first_distance_from_a_boundary_A": 2}, "at_the_highest_stress": {"radius_to_the_nearest_nucleus_A": 2.2, "that_atom's_first_distance_from_a_boundary_A": 1}, "at_24_percent_not_fully_relaxed": {"radius_to_the_nearest_nucleus_A": 3.0, "that_atom's_first_distance_from_a_boundary_A": 2}}, "largest_sideways_slip_between_neighbours_A": {"at_the_highest_stress": 0.2, "at_24_percent_not_fully_relaxed": 2.2}}}, "the_boundary_with_Ag": {"strain_percent_and_stress_GPa": {"r²SCAN": [[0.0, -1.5], [3.0, 3.8], [6.0, 8.1], [9.0, 11.4], [12.0, 14.2], [15.0, 16.4], [16.5, 16.4], [17.25, 16.4], [18.0, 10.9, "not fully relaxed"]], "PBEsol": [[0.0, -1.2], [3.0, 4.2], [6.0, 8.7], [9.0, 12.2], [12.0, 15.2], [15.0, 17.5], [18.0, 17.9], [18.75, 17.8], [19.5, 12.5, "not fully relaxed"], [21.0, 10.5, "not fully relaxed"]], "RPBE": [[0.0, -1.1], [3.0, 2.9], [6.0, 6.2], [9.0, 8.6], [12.0, 10.8], [15.0, 12.3], [15.75, 12.6], [16.5, 12.2], [18.0, 8.7, "not fully relaxed"]]}, "strength_GPa": {"r²SCAN": 16.4, "PBEsol": 17.9, "RPBE": 12.6}, "r²SCAN_at_the_highest_stress": {"mean_sideways_stress_GPa": 11.1, "shear_stress_on_the_plane_GPa": 0.0}, "r²SCAN_structures": {"most_stretched_bond": {"atoms": "Cu–Cu", "length_A": {"at_0_percent": 2.48, "at_the_highest_stress": 3.27}, "its_nearer_atom_from_a_boundary_A": 0.0}, "roomiest_hole": {"at_0_percent": {"radius_to_the_nearest_nucleus_A": 2.0, "that_atom's_first_distance_from_a_boundary_A": 1}, "at_the_highest_stress": {"radius_to_the_nearest_nucleus_A": 2.2, "that_atom's_first_distance_from_a_boundary_A": 0}, "at_18_percent_not_fully_relaxed": {"radius_to_the_nearest_nucleus_A": 2.6, "that_atom's_first_distance_from_a_boundary_A": 0}}, "largest_sideways_slip_between_neighbours_A": {"at_the_highest_stress": 0.4, "at_18_percent_not_fully_relaxed": 0.4}}}, "result": {"strength_GPa": {"r²SCAN": 16.4, "PBEsol": 17.9, "RPBE": 12.6}, "change_from_the_clean_boundary_percent": {"r²SCAN": -6.2, "PBEsol": -3.5, "RPBE": -1.1}, "agreement": "The methods span 30% of the highest strength. In r²SCAN, PBEsol and RPBE it's within 10% of the clean boundary, which is too close to tell."}, "structure": {"about": "The bicrystal at its highest stress, relaxed in r²SCAN, in Cartesian Å. Its boundaries began near 0.5 and 0.0 of its height.", "cell": [[3.583, 0.0, 0.0], [0.0, 5.665, 0.0], [0.0, 0.0, 27.161]], "atoms": ["Cu 0.90 0.97 -0.20", "Cu 0.88 2.86 1.50", "Cu 2.67 1.17 2.04", "Cu 0.88 5.15 2.67", "Cu 2.67 3.45 3.32", "Cu 0.88 1.76 3.93", "Cu 2.67 0.07 4.56", "Cu 0.88 4.05 5.19", "Cu 2.67 2.36 5.83", "Cu 0.87 0.68 6.45", "Cu 2.66 4.66 7.09", "Cu 0.87 2.97 7.72", "Cu 2.66 1.28 8.35", "Cu 0.87 5.26 8.98", "Cu 2.66 3.57 9.63", "Cu 0.87 1.88 10.22", "Cu 2.66 0.19 10.85", "Cu 0.87 4.17 11.48", "Cu 2.66 2.45 12.11", "Cu 2.67 4.70 13.37", "Cu 2.69 2.82 15.09", "Cu 0.91 4.51 15.64", "Cu 2.70 0.53 16.27", "Cu 0.91 2.23 16.92", "Cu 2.70 3.92 17.53", "Cu 0.91 5.60 18.16", "Cu 2.70 1.62 18.79", "Cu 0.91 3.31 19.43", "Cu 2.70 5.00 20.05", "Cu 0.91 1.01 20.69", "Cu 2.70 2.70 21.31", "Cu 0.91 4.39 21.95", "Cu 2.70 0.41 22.58", "Cu 0.91 2.10 23.22", "Cu 2.70 3.78 23.81", "Cu 0.91 5.47 24.45", "Cu 2.70 1.48 25.08", "Cu 0.91 3.20 25.70", "Ag 0.89 1.08 13.96", "Ag 2.68 4.60 0.35"]}, "run_times": ["r²SCAN stresses of the perfect crystal, for its lattice, in VASP (1 atoms): 138 s on 16 vCPUs (AMD EPYC).", "PBEsol stresses of the perfect crystal, for its lattice, in VASP (1 atoms): 50 s on 16 vCPUs (AMD EPYC).", "RPBE stresses of the perfect crystal, for its lattice, in VASP (1 atoms): 86 s on 16 vCPUs (AMD EPYC).", "r²SCAN relaxation in VASP, 20 runs (40 atoms): 677 to 7,347 s each on 32 vCPUs (AMD EPYC, Intel Xeon).", "PBEsol relaxation in VASP, 19 runs (40 atoms): 345 to 6,182 s each on 32 vCPUs (AMD EPYC, Intel Xeon).", "RPBE relaxation in VASP, 18 runs (40 atoms): 595 to 2,500 s each on 32 vCPUs (AMD EPYC, Intel Xeon)."]}